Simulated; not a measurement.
{"formula": "FrF2", "space_group": "I4/mmm", "property": "magnetocrystalline anisotropy and orbital moments", "method": {"name": "r²SCAN with spin–orbit coupling, by second variation with a local stand-in for r²SCAN's exchange–correlation kernel in the spins' response", "program": "dft", "known_error": "Our tests hardly cover such a crystal, and so don't give its error."}, "notes": ["With so heavy an element, second variation can be a third off a self-consistent result.", "The finest k-mesh has 512 points, with 90 empty bands and a smearing of 0.05 eV.", "The anisotropy is for 0 K, and includes the dipolar energy.", "The remaining notes are on the crystal's structure and ground state.", "Nearly all the compounds of Fr from which the hull is built are copies of like elements' compounds, so a missing competing phase is likelier than usual.", "Where the moments lie on non-metals, the gap in r²SCAN can be far narrower than a hybrid functional's.", "With spin–orbit coupling a gap in r²SCAN is usually too narrow, so it needn't be nearer the real one than the gap without.", "r²SCAN can choose the wrong magnetic order, or give one to a crystal that really has none."], "caution": "Some of these results are doubtful; see the notes after them.", "structure": {"cell": {"a": 4.302, "c": 7.991}, "sites": [["Fr", "2a", 0, 0, 0], ["F", "4e", 0, 0, 0.377]], "relaxed_in": "r²SCAN", "starting_structure": "a guess, made by putting other elements into another crystal's structure, with its cell estimated from like compounds, by learned potentials and a fit to DFT's volumes"}, "values": {"anisotropy_constant_MJ_per_m3": 0.041, "anisotropy_energy_meV_per_magnetic_atom": 0.0094, "easy_axis": "[014]", "hard_axis": "[0 1 −0.08]", "direction_is_clear_of_the_known_error": false}, "ground_state": {"method": "r²SCAN", "program": "dft", "energy_above_hull_meV_per_atom": 0, "magnetic_order": "antiferromagnetic"}, "notes_on_the_results": {"notes": ["In the calculated order, spins are parallel out to 1.97 Å, and opposed in half of the F–F pairs at 3.66 Å and in half at 4.30 Å. The real crystal's pattern can be another.", "These values may be far off, even in sign, since it is an insulator in which F's moment isn't that of a d shell.", "Spin–orbit coupling is added to the collinear state by second variation. In r²SCAN the spin moments within atomic spheres are F ±0.47 μB. Without spin–orbit coupling, and on a rough k-mesh, the gap is about 2.5 eV.", "The easiest direction comes out as [014]. Spins along a cost 0.0094 meV per magnetic atom more, and along [0 1 −0.08], the hardest, 0.0105. The barrier between the first two is K = 0.041 MJ/m³. K is less than semilocal functionals usually miss by in an insulator, so which direction is easier isn't settled. The order has less symmetry than the crystal, and this is for the domain whose spins are reversed by the shortest step along b and kept by that along a.", "In meV per magnetic atom, the energy along a less that along [014] is made of +0.0069 from spin–orbit coupling in second variation and +0.0025 from the dipolar fields of every atom's moment, an anion's too (without a sample's shape). Half the change in each element's spin–orbit energy is Fr +0.0062, F +0.0007. That splits what two elements cause together equally between them, and would add up to the first part if second order were exact.", "Orbital moments within atomic spheres are all under 0.002 μB."]}, "run_times": {"this_property": ["r²SCAN single point with force-theorem magnetic anisotropy (6 atoms, 64 k-points, spin-polarised): 41 s on 4 vCPUs (Intel Xeon).", "r²SCAN single point with force-theorem magnetic anisotropy (6 atoms, 64 k-points, 512-point k-mesh for the non-self-consistent bands, spin-polarised): 61 s on 16 vCPUs (Intel Xeon).", "pymatgen, Ewald sums of magnetic dipoles: 1 s on 4 vCPUs (AMD EPYC).", "Together these used 19 vCPU-minutes."]}}